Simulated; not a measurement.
{"formula": "Fr3Y(AsO4)2", "space_group": "P-3m1", "property": "band gap", "method": {"name": "HSE06, without phonons or spin–orbit coupling, but for the values that name the coupling", "program": "dft", "known_error": "In our tests on crystals other than halides to which it gave 4 to 6 eV, HSE06 missed 14 measured band gaps by 0.4 eV on average, nearly always too narrow, and 28 edges of absorption by as much, either way."}, "notes": ["HSE06's band edges were sought on its k-mesh, at points where the ground state's bands lie at or near their edges, and where its own levels pointed to a narrower gap. So a place that symmetry doesn't fix is usually taken from those bands, and is only rough.", "The change that spin–orbit coupling makes to the gap is from HSE06 made self-consistent with it.", "Coordinates of k are in the reciprocal axes of the conventional cell.", "The remaining notes are on the crystal's structure and ground state.", "Nearly all the compounds of Fr from which the hull is built are copies of like elements' compounds, so a missing competing phase is likelier than usual."], "values": {"band_gap_eV": 5.55, "gap_type": "indirect", "valence_top_at": "A", "conduction_bottom_at": "Γ", "least_direct_gap_eV": 5.7, "least_direct_gap_at": "near k = (0, 0, 0.04)", "band_gap_with_spin_orbit_eV": 5.53, "least_direct_gap_with_spin_orbit_eV": 5.67}, "structure": {"cell": {"a": 6.013, "c": 8.822}, "sites": [["Fr", "1a", 0, 0, 0], ["Fr", "2d", "1/3", "2/3", 0.2354], ["Y", "1b", 0, 0, 0.5], ["As", "2d", "1/3", "2/3", 0.7072], ["O", "2d", "1/3", "2/3", 0.8967], ["O", "6i", 0.179, 0.821, 0.6442]], "relaxed_in": "r²SCAN", "starting_structure": "a guess, made by putting other elements into another crystal's structure, with its cell estimated from like compounds, by learned potentials and a fit to DFT's volumes"}, "ground_state": {"method": "r²SCAN", "program": "dft", "energy_above_hull_meV_per_atom": 0, "band_gap_eV": 4.54, "band_gap_with_spin_orbit_eV": 4.53, "magnetic_order": "none"}, "run_times": {"this_property": ["HSE06 single point with band energies, 2 runs (14 atoms, 18 k-points): 18 s (bands at 1 k-point) and 29 s (bands at 3 k-points) on 16 vCPUs.", "HSE06+SOC single point with band energies (14 atoms, 18 k-points, bands at 1 k-point): 7.3 min on 32 vCPUs (Intel Xeon).", "Together these used 4.1 vCPU-hours."]}}